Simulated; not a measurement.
{"material": "Pm-3m YAg(100) on R-3m LiCoO₂(10-14)", "family": "metals on semiconductors and insulators", "design": {"substrate": "LiCoO2", "film": "YAg", "fit": 1}, "method": "One abrupt interface between two stoichiometric slabs in vacuum, at 0 K, with the film strained to the substrate. Indices are on the axes of each space group's standard setting. Each crystal was relaxed beforehand in r²SCAN+rVV10 in VASP. The learned potential PET-MAD ranked its faces and endings, and with D3 chose the arrangement, and but for magnetic metals and some other magnets set the film's thinning and inner displacements and each slab's far face, which DFT holds as they are. r²SCAN+rVV10 in our DFT code (PAW, 480 eV, dipole correction) relaxed up to 6 Å on each side of the interface, and the same atoms of each slab alone, for up to three pairs of endings. The values are those of the pair with the highest work of separation less the cost of its two cuts, which is the potential's less what the bare slabs gain in DFT. Band edges are those of the unstrained bulk crystals in HSE06, plus any spin–orbit shift from r²SCAN in VASP, lined up by the atoms' potentials in each slab's middle, and followed to the interface along any field there.", "check_against_measurements": {"summary": "The barriers were compared with published measurements on 249 pairs, whatever face was measured and with a pair's two barriers related by its measured gap, and were 0.45 eV off for electrons and 0.53 for holes (root mean square), with the largest misses on wide gaps. Their differences between two substrates under one metal beat predicting none, though for electrons only narrowly without the gaps of over 5 eV, but those between two metals on one substrate didn't: they were 0.44 eV off against 0.38, though 70% of those measured at 0.2 eV or more had the right sign. The works were compared with those of 62 pairs, mostly from liquid drops on ceramics or glass and then raised by 28% (the median by which the solid metals' calculated surface energies exceed their liquids' measured surface tensions), and were 0.76 J/m² too high on average, most of all on nitrides, SiC and diamond, and their differences were worse than predicting none (1.04 against 0.54 J/m²). The dipole is unchecked. Where two metals' barriers were calculated to differ by 0.65 eV or more, the measured difference was typically a third of that, so a ranking of metals is the calculation's, and may not hold in real contacts. The 25 electron barriers that were calculated at 0.6 eV or less, with 1.5 eV or more for holes, were 0.5 eV too low on average. About a fifth of the library was added after this comparison: most of its magnets, ordered alloys and semimetals, every crystal of over 24 atoms, and those with Pr, Nd or a noble gas. Eleven electron barriers with those metals, seven of them Cr's, were then 0.77 eV off, or 0.43 without Cr on BN, which was 2.2 eV too low. Three more were stopped unfinished.", "properties": {"electron barrier": {"bar": "missed, with an error in a change of substrate of 0.63 eV, against a bar of 0.40 and 1.31 for predicting no change", "least_change_taken_as_resolved": "0.65 eV"}, "hole barrier": {"bar": "missed, with an error in a change of substrate of 0.80 eV, against a bar of 0.40 and 1.71 for predicting no change", "least_change_taken_as_resolved": "0.8 eV"}}, "failed": {"a barrier's change between two metals on one substrate": "an error of 0.44 eV, against a bar of 0.40 and 0.38 for predicting no change", "work of separation": "an error in a change of 1.04 J/m², against a bar of 0.45 and 0.54 for predicting no change"}}, "known_limit": "Against measurements of liquid metals on crystals with a gap, this method's works of separation did worse than predicting no change. They are those of ideal, clean faces, and can be many times the measured ones, above all on diamond, SiC and nitrides. Our DFT code often warns that a k-mesh, which is shifted off Γ, lacks the crystal's symmetry. For 107 bulk crystals with that warning, the HSE06 gaps were within 0.1 eV of VASP's. Its effect on the slabs is untested.", "warnings": ["LiCoO₂ is taken to have no magnetic order, and so has no spin here, whether or not r²SCAN would give it a moment.", "Nothing tests how far the two crystals would react in time, or whether this interface could be grown. Other faces, endings or oxygen contents can give very different values."], "caution": "Some of these results are doubtful; see the notes after them.", "substrate": {"formula": "LiCoO2", "space_group": "R-3m", "lattice_lengths_A": [2.803, 2.803, 13.86], "face": "(10-14)", "cells_in_the_ending": 1, "outer_planes_before_relaxing": "LiCoO₂, LiCoO₂ at 2.1 Å", "on_the_relaxed_bare_face": "each element's outermost atom lies at a depth of 0.0 Å for O, 0.0 Å for Li and 0.1 Å for Co", "hse06_gap_eV": 4.25, "r2scan_rvv10_gap_without_spin_orbit_coupling_eV": 1.92, "spin_orbit_coupling_included": false, "bare_ionisation_energy_eV": 6.38, "bare_electron_affinity_eV": 2.13}, "film": {"formula": "YAg", "space_group": "Pm-3m", "lattice_lengths_A": [3.61, 3.61, 3.61], "face": "(100)", "cells_in_the_ending": 1, "outer_planes_before_relaxing": "Y, Ag at 1.8 Å", "on_the_relaxed_bare_face": "each element's outermost atom lies at a depth of 0.0 Å for Y and 1.7 Å for Ag", "note": "The lattice lengths are the unstrained crystal's, and the bare levels the strained film's.", "bare_work_function_eV": 3.49}, "fit": "5 cells of YAg(100) on 4 of LiCoO₂(10-14), with [02-1] along [4-40-1], in 63.2 Å² and 184 atoms; the film is strained by −1.2% and −1.8% in the plane and +1.7% along its normal", "values": {"electron_barrier_eV": 1.31, "hole_barrier_eV": 2.94, "work_of_separation_J_per_m2": 3.28, "shortest_distance_across_A": 2.17, "interface_dipole_eV": 0.05}, "standard_errors": {}, "definitions": {"electron_barrier_eV": "The substrate's conduction edge less the Fermi level.", "hole_barrier_eV": "The Fermi level less the substrate's valence edge.", "work_of_separation_J_per_m2": "The energy to part the interface into two relaxed slabs, with the film still strained.", "shortest_distance_across_A": "The shortest distance between an atom of the substrate and one of the film.", "interface_dipole_eV": "How far joining raises the film's levels against the substrate's, from where a common vacuum level puts them."}, "search": ["the learned potential PET-MAD, with D3's dispersion, relaxed 32 placings of 2 pairs of endings, and has a work of separation of 3.38 J/m² for this one", "LiCoO₂ ends, before relaxing and in one cell of its face, in LiCoO₂, LiCoO₂ at 2.1 Å", "YAg ends, before relaxing and in one cell of its face, in Y, Ag at 1.8 Å"], "other_endings": [], "bonding": "shortest distance across 2.17 Å (Y–O, the film's atom first); contacts within 1.17 times their covalent radii and 0.7 Å of both atoms' shortest: Y–O 15.8 per nm² at 2.17–2.52 Å, Y–Co 11.1 per nm² at 2.48–2.88 Å, Y–Li 3.2 per nm² at 2.69–2.85 Å", "structure": {"cell_A": [[5.606, 5.641, 0.0], [-5.606, 5.641, 0.0], [0.0, 0.0, 44.8]], "symbols": "O Li Co O O Li Co O O Li Co O O Li Co O O Li Co O O Li Co O O Li Co O O Li Co O O Li Co O O Li Co O O Li Co O O Li Co O O Li Co O O Li Co O O Li Co O O Li Co O O Li Co O O Li Co O O Li Co O O Li Co O O Li Co O O Li Co O O Li Co O O Li Co O O Li Co O O Li Co O O Li Co O O Li Co O O Li Co O O Li Co O O Li Co O O Li Co O O Li Co O O Li Co O O Li Co O O Li Co O Ag Y Ag Y Ag Y Ag Y Ag Y Ag Y Ag Y Ag Y Ag Y Ag Y Ag Y Ag Y Ag Y Ag Y Ag Y Ag Y Ag Y Ag Y Ag Y Ag Y", "substrate_atoms": 144, "positions_from_the_learned_potential_A": [[-1.4, 7.35, 6.94], [-2.8, 5.85, 6.94], [2.8, 2.95, 7.05], [4.21, 4.27, 7.06], [2.8, 3.08, 8.87], [-1.4, 7.14, 8.95], [4.2, 4.37, 8.98], [0.0, 5.65, 9.08], [4.2, 4.44, 10.91], [2.8, 2.92, 10.98], [-2.8, 5.75, 10.98], [-1.4, 7.05, 11.06], [-2.8, 5.84, 12.9], [4.2, 4.32, 12.97], [-1.4, 7.14, 12.97], [-0.0, 8.44, 13.05], [-1.4, 7.23, 14.88], [-2.8, 5.71, 14.96], [2.8, 2.89, 14.96], [-1.4, 9.83, 15.04], [2.8, 2.98, 16.87], [-1.4, 7.1, 16.95], [4.2, 4.28, 16.95], [-0.0, 11.22, 17.03], [4.2, 4.37, 18.83], [2.75, 2.79, 18.9], [-2.8, 5.68, 18.94], [-1.39, 6.97, 19.08], [-2.8, 5.74, 20.86], [3.98, 4.06, 20.62], [-1.39, 7.07, 20.98], [0.02, 8.4, 20.98], [-1.39, 7.1, 23.04], [-2.85, 5.64, 22.68], [-2.82, 8.43, 23.12], [-1.28, 9.66, 23.46], [1.4, 1.71, 6.94], [0.0, 0.21, 6.94], [0.0, 2.95, 7.05], [1.4, 4.27, 7.06], [0.0, 3.08, 8.87], [1.4, 1.5, 8.95], [1.4, 4.37, 8.98], [-2.8, 5.65, 9.08], [1.4, 4.44, 10.91], [0.0, 2.92, 10.98], [0.0, 0.1, 10.98], [-4.2, 7.05, 11.06], [0.0, 0.2, 12.9], [1.4, 4.32, 12.97], [1.4, 1.5, 12.97], [-2.8, 8.44, 13.05], [1.4, 1.59, 14.88], [0.0, 0.07, 14.96], [0.0, 2.89, 14.96], [1.4, 4.19, 15.04], [0.0, 2.98, 16.87], [1.4, 1.46, 16.95], [1.4, 4.28, 16.95], [2.8, 5.58, 17.03], [1.4, 4.37, 18.86], [-0.01, 2.82, 18.95], [0.0, 0.02, 18.94], [-4.21, 6.96, 19.06], [0.0, 0.08, 20.87], [1.34, 4.12, 20.88], [1.38, 1.41, 20.97], [-2.82, 8.34, 20.99], [1.35, 1.48, 22.98], [0.05, 9.98, 21.97], [-0.08, 2.78, 23.11], [1.39, 4.11, 23.26], [1.4, 7.35, 6.94], [0.0, 5.85, 6.94], [0.0, 8.59, 7.05], [-4.2, 4.27, 7.06], [0.0, 8.72, 8.87], [1.4, 7.14, 8.95], [-4.2, 4.37, 8.98], [2.8, 5.65, 9.08], [-4.2, 4.44, 10.91], [0.0, 8.57, 10.98], [0.0, 5.75, 10.98], [1.4, 7.05, 11.06], [0.0, 5.84, 12.9], [-4.2, 4.32, 12.97], [1.4, 7.14, 12.97], [2.8, 8.44, 13.05], [1.4, 7.23, 14.88], [0.0, 5.71, 14.96], [0.0, 8.53, 14.96], [1.4, 9.83, 15.04], [0.0, 8.62, 16.87], [1.4, 7.1, 16.95], [-4.2, 4.28, 16.95], [-2.8, 5.58, 17.03], [-4.19, 4.37, 18.84], [0.01, 8.47, 18.94], [-0.0, 5.66, 18.96], [1.4, 6.96, 19.06], [-0.0, 5.74, 20.89], [-3.91, 4.1, 20.62], [1.41, 7.04, 20.95], [2.82, 8.31, 20.94], [1.47, 7.04, 22.95], [-0.07, 5.5, 22.81], [0.13, 8.29, 23.32], [-4.14, 4.19, 23.42], [-1.4, 1.71, 6.94], [2.8, 5.85, 6.94], [-2.8, 2.95, 7.05], [-1.4, 4.27, 7.06], [-2.8, 3.08, 8.87], [-1.4, 1.5, 8.95], [-1.4, 4.37, 8.98], [0.0, 0.01, 9.08], [-1.4, 4.44, 10.91], [-2.8, 2.92, 10.98], [2.8, 5.75, 10.98], [4.2, 7.05, 11.06], [2.8, 5.84, 12.9], [-1.4, 4.32, 12.97], [-1.4, 1.5, 12.97], [-0.0, 2.8, 13.05], [-1.4, 1.59, 14.88], [2.8, 5.71, 14.96], [-2.8, 2.89, 14.96], [-1.4, 4.19, 15.04], [-2.8, 2.98, 16.87], [-1.4, 1.46, 16.95], [-1.4, 4.28, 16.95], [-0.0, 5.58, 17.03], [-1.4, 4.37, 18.86], [-2.75, 2.79, 18.9], [2.8, 5.66, 18.94], [4.21, 6.95, 19.06], [2.8, 5.7, 20.86], [-1.36, 4.14, 20.91], [4.21, 7.01, 20.96], [-0.02, 2.68, 20.98], [4.16, 7.03, 22.98], [2.85, 5.32, 22.66], [2.8, 8.41, 23.04], [-1.46, 4.12, 23.13], [-0.13, 5.6, 37.86], [-1.25, 7.85, 36.1], [-0.13, 5.6, 34.25], [-1.25, 7.86, 32.44], [-0.13, 5.6, 30.6], [-1.3, 7.85, 28.81], [-0.15, 5.65, 26.95], [-1.38, 7.95, 25.23], [3.23, 4.47, 37.86], [2.11, 6.73, 36.1], [3.23, 4.47, 34.25], [2.11, 6.73, 32.44], [3.23, 4.47, 30.6], [2.09, 6.76, 28.77], [3.31, 4.66, 26.99], [2.01, 6.82, 25.08], [-1.25, 2.22, 37.86], [-2.37, 4.47, 36.1], [-1.25, 2.22, 34.25], [-2.37, 4.47, 32.44], [-1.25, 2.21, 30.6], [-2.34, 4.42, 28.76], [-1.19, 2.02, 26.84], [-2.35, 4.29, 25.11], [-3.49, 6.73, 37.86], [0.99, 3.34, 36.1], [-3.49, 6.73, 34.25], [0.99, 3.34, 32.44], [-3.49, 6.73, 30.6], [1.02, 3.35, 28.8], [-3.61, 6.56, 26.87], [1.11, 3.39, 25.29], [0.99, 8.98, 37.86], [5.48, 5.6, 36.1], [0.99, 8.99, 34.25], [5.48, 5.6, 32.44], [0.99, 8.98, 30.6], [5.5, 5.6, 28.75], [0.95, 9.01, 27.01], [-0.03, 0.1, 24.28]], "relaxed_positions_A": [[-1.4, 7.35, 6.94], [-2.8, 5.85, 6.94], [2.8, 2.95, 7.05], [4.21, 4.27, 7.06], [2.8, 3.08, 8.87], [-1.4, 7.14, 8.95], [4.2, 4.37, 8.98], [0.0, 5.65, 9.08], [4.2, 4.44, 10.91], [2.8, 2.92, 10.98], [-2.8, 5.75, 10.98], [-1.4, 7.05, 11.06], [-2.8, 5.84, 12.9], [4.2, 4.32, 12.97], [-1.4, 7.14, 12.97], [0.0, 8.44, 13.05], [-1.4, 7.23, 14.88], [-2.8, 5.71, 14.96], [2.8, 2.89, 14.96], [-1.4, 9.83, 15.04], [2.8, 2.98, 16.87], [-1.4, 7.1, 16.95], [4.2, 4.28, 16.95], [0.0, 11.22, 17.03], [4.2, 4.37, 18.83], [2.75, 2.79, 18.92], [-2.79, 5.68, 18.94], [-1.39, 6.97, 19.06], [-2.79, 5.75, 20.85], [3.99, 4.07, 20.64], [-1.39, 7.09, 20.99], [0.02, 8.41, 21.0], [-1.39, 7.12, 22.99], [-2.85, 5.65, 22.69], [-2.82, 8.42, 23.18], [-1.27, 9.69, 23.46], [1.4, 1.71, 6.94], [0.0, 0.21, 6.94], [0.0, 2.95, 7.05], [1.4, 4.27, 7.06], [0.0, 3.08, 8.87], [1.4, 1.5, 8.95], [1.4, 4.37, 8.98], [-2.8, 5.65, 9.08], [1.4, 4.44, 10.91], [0.0, 2.92, 10.98], [0.0, 0.1, 10.98], [-4.2, 7.05, 11.06], [0.0, 0.2, 12.9], [1.4, 4.32, 12.97], [1.4, 1.5, 12.97], [-2.8, 8.44, 13.05], [1.4, 1.59, 14.88], [0.0, 0.07, 14.96], [0.0, 2.89, 14.96], [1.4, 4.19, 15.04], [0.0, 2.98, 16.87], [1.4, 1.46, 16.95], [1.4, 4.28, 16.95], [2.8, 5.58, 17.03], [1.4, 4.37, 18.85], [-0.01, 2.83, 18.96], [0.0, 0.02, 18.94], [-4.21, 6.95, 19.03], [0.0, 0.09, 20.85], [1.34, 4.12, 20.91], [1.39, 1.42, 20.97], [-2.82, 8.35, 20.96], [1.35, 1.49, 22.92], [0.04, 10.03, 22.02], [-0.07, 2.78, 23.14], [1.38, 4.12, 23.29], [1.4, 7.35, 6.94], [0.0, 5.85, 6.94], [0.0, 8.59, 7.05], [-4.2, 4.27, 7.06], [0.0, 8.72, 8.87], [1.4, 7.14, 8.95], [-4.2, 4.37, 8.98], [2.8, 5.65, 9.08], [-4.2, 4.44, 10.91], [0.0, 8.57, 10.98], [0.0, 5.75, 10.98], [1.4, 7.05, 11.06], [0.0, 5.84, 12.9], [-4.2, 4.32, 12.97], [1.4, 7.14, 12.97], [2.8, 8.44, 13.05], [1.4, 7.23, 14.88], [0.0, 5.71, 14.96], [0.0, 8.53, 14.96], [1.4, 9.83, 15.04], [0.0, 8.62, 16.87], [1.4, 7.1, 16.95], [-4.2, 4.28, 16.95], [-2.8, 5.58, 17.03], [-4.19, 4.38, 18.83], [0.01, 8.47, 18.95], [-0.0, 5.67, 18.96], [1.4, 6.96, 19.06], [-0.0, 5.75, 20.89], [-3.93, 4.1, 20.66], [1.41, 7.05, 20.97], [2.82, 8.32, 20.94], [1.46, 7.05, 22.95], [-0.06, 5.51, 22.85], [0.11, 8.31, 23.32], [-4.16, 4.22, 23.41], [-1.4, 1.71, 6.94], [2.8, 5.85, 6.94], [-2.8, 2.95, 7.05], [-1.4, 4.27, 7.06], [-2.8, 3.08, 8.87], [-1.4, 1.5, 8.95], [-1.4, 4.37, 8.98], [0.0, 0.01, 9.08], [-1.4, 4.44, 10.91], [-2.8, 2.92, 10.98], [2.8, 5.75, 10.98], [4.2, 7.05, 11.06], [2.8, 5.84, 12.9], [-1.4, 4.32, 12.97], [-1.4, 1.5, 12.97], [0.0, 2.8, 13.05], [-1.4, 1.59, 14.88], [2.8, 5.71, 14.96], [-2.8, 2.89, 14.96], [-1.4, 4.19, 15.04], [-2.8, 2.98, 16.87], [-1.4, 1.46, 16.95], [-1.4, 4.28, 16.95], [0.0, 5.58, 17.03], [-1.4, 4.38, 18.85], [-2.75, 2.79, 18.91], [2.8, 5.66, 18.94], [4.21, 6.94, 19.04], [2.8, 5.71, 20.86], [-1.37, 4.13, 20.97], [4.21, 7.03, 20.96], [-0.01, 2.69, 20.96], [4.18, 7.06, 22.93], [2.86, 5.34, 22.7], [2.8, 8.4, 23.1], [-1.46, 4.12, 23.14], [-0.14, 5.63, 37.96], [-1.26, 7.89, 36.2], [-0.14, 5.64, 34.35], [-1.26, 7.89, 32.54], [-0.14, 5.63, 30.71], [-1.34, 7.88, 28.83], [-0.21, 5.66, 26.99], [-1.4, 7.94, 25.26], [3.23, 4.51, 37.96], [2.1, 6.76, 36.2], [3.23, 4.51, 34.35], [2.1, 6.76, 32.54], [3.22, 4.5, 30.71], [2.05, 6.81, 28.79], [3.39, 4.74, 27.0], [1.91, 6.86, 25.12], [-1.26, 2.25, 37.96], [-2.38, 4.5, 36.2], [-1.26, 2.25, 34.35], [-2.38, 4.5, 32.54], [-1.26, 2.25, 30.71], [-2.33, 4.44, 28.79], [-1.19, 2.0, 26.92], [-2.32, 4.28, 25.13], [-3.5, 6.76, 37.96], [0.98, 3.37, 36.2], [-3.5, 6.76, 34.35], [0.98, 3.38, 32.54], [-3.5, 6.76, 30.71], [1.03, 3.4, 28.83], [-3.64, 6.55, 26.95], [1.13, 3.45, 25.36], [0.98, 9.02, 37.96], [5.47, 5.63, 36.2], [0.98, 9.02, 34.35], [5.47, 5.63, 32.54], [0.98, 9.02, 30.71], [5.49, 5.64, 28.85], [0.9, 9.14, 27.04], [-0.01, 0.14, 24.32]], "largest_force_eV_per_A": 0.032}, "notes_on_the_results": {"warnings": ["The joined cell has rearranged, moving an atom of Li in LiCoO₂ by 1.5 Å, and another search could end elsewhere."]}, "run_times": ["structure search with the learned potential PET-MAD and D3 (184 atoms): 312 s on 16 vCPUs (AMD EPYC).", "r²SCAN+rVV10 potentials and edges of a bulk crystal in our DFT code (4 atoms): 6 s on 16 vCPUs (AMD EPYC).", "HSE06 band edges of a bulk crystal in our DFT code (4 atoms): 6 s on 16 vCPUs (AMD EPYC).", "r²SCAN+rVV10 relaxation of a slab in our DFT code, 2 runs (144 to 184 atoms): 71 to 686 s each on 16 vCPUs (Intel Xeon).", "r²SCAN+rVV10 single point of a slab in our DFT code, 2 runs (144 to 184 atoms): 119 to 797 s each on 16 vCPUs (AMD EPYC, Intel Xeon).", "r²SCAN+rVV10 relaxation of a slab in our DFT code (40 atoms): 111 s on 16 vCPUs (Intel Xeon).", "r²SCAN+rVV10 single point of a slab in our DFT code (40 atoms): 142 s on 16 vCPUs (Intel Xeon)."]}